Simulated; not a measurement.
{"material": "Pmn2₁ Cu₂MgSiS₄(110) on Pmc2₁ ScAlN₂(100) [wurtzite (11-20)]", "family": "junctions of semiconductors and insulators", "design": {"substrate": "ScAlN2", "film": "Cu2MgSiS4", "fit": 1}, "method": "One abrupt interface between two stoichiometric slabs in vacuum, at 0 K, with the film strained to the substrate. Indices are on the axes of each space group's standard setting. Each crystal was relaxed beforehand in r²SCAN+rVV10 in VASP. The learned potential PET-MAD ranked its faces and endings, and with D3 chose the arrangement, and but for magnetic metals and some other magnets set the film's thinning and inner displacements and each slab's far face, which DFT holds as they are. r²SCAN+rVV10 in our DFT code (PAW, 480 eV, dipole correction) relaxed up to 6 Å on each side of the interface, and the same atoms of each slab alone, for up to three pairs of endings. The values are those of the pair with the highest work of separation less the cost of its two cuts, which is the potential's less what the bare slabs gain in DFT. Band edges are those of the unstrained bulk crystals in HSE06, plus any spin–orbit shift from r²SCAN in VASP, lined up by the atoms' potentials in each slab's middle, and followed to the interface along any field there.", "check_against_measurements": {"summary": "The valence offsets were compared with published measurements on 103 pairs, whatever face was measured, and the conduction offsets on 40, many of them derived from measured gaps. They were 0.91 and 0.93 eV off (root mean square). Half of the valence offsets were within 0.38 eV, but 19 missed by over 1 eV, and the worst by 3.9 eV. Sorted afterwards, those with a face that is said to be made neutral by a partly filled plane, or with a warning of a field, did no better than predicting no change, and those with a gap of over 6 eV were about 1.2 eV off. The work and the dipole are unchecked. About a fifth of the library was added after this comparison: most of its magnets, ordered alloys and semimetals, every crystal of over 24 atoms, and those with Pr, Nd or a noble gas.", "properties": {"valence offset": {"bar": "missed, with a mean error in a change of 0.92 eV, against a bar of 0.35 and 1.76 for predicting no change", "least_change_taken_as_resolved": "0.95 eV"}, "conduction offset": {"bar": "missed, with a mean error in a change of 0.70 eV, against a bar of 0.35 and 1.42 for predicting no change", "least_change_taken_as_resolved": "0.95 eV"}}}, "warnings": ["Under this face, ScAlN₂'s ordered cell has planes with unlike shares of Sc and Al, where a random alloy's are alike. So its bare levels and the values belong to this ordering and ending, and needn't be the alloy's.", "ScAlN₂ is a small ordered cell, which stands for a crystal whose mixed atoms are usually disordered. Its gap and band edges may differ from a random one's by a few tenths of an eV.", "Nothing tests how far the two crystals would react in time, or whether this interface could be grown. Other faces, endings or oxygen contents can give very different values."], "caution": "Some of these results are doubtful; see the notes after them.", "substrate": {"formula": "ScAlN2", "space_group": "Pmc2_1", "lattice_lengths_A": [3.322, 5.916, 4.934], "face": "(100)", "cells_in_the_ending": 1, "outer_planes_before_relaxing": "Al₂N₂, Sc₂N₂ at 1.7 Å", "on_the_relaxed_bare_face": "each element's outermost atom lies at a depth of 0.0 Å for N, 0.3 Å for Al and 1.6 Å for Sc", "hse06_gap_eV": 4.21, "r2scan_rvv10_gap_without_spin_orbit_coupling_eV": 3.37, "spin_orbit_coupling_included": false, "bare_ionisation_energy_eV": 6.84, "bare_electron_affinity_eV": 2.63}, "film": {"formula": "Cu2MgSiS4", "space_group": "Pmn2_1", "lattice_lengths_A": [7.507, 6.385, 6.154], "face": "(110)", "cells_in_the_ending": 1, "outer_planes_before_relaxing": "MgS, CuS at 0.4 Å, CuS at 1.2 Å, SiS at 1.7 Å", "on_the_relaxed_bare_face": "each element's outermost atom lies at a depth of 0.0 Å for S, 0.7 Å for Mg, 1.0 Å for Cu and 1.6 Å for Si", "note": "The lattice lengths are the unstrained crystal's, and the bare levels the strained film's.", "hse06_gap_eV": 3.11, "r2scan_rvv10_gap_without_spin_orbit_coupling_eV": 2.24, "spin_orbit_coupling_included": true, "bare_ionisation_energy_eV": 5.75, "bare_electron_affinity_eV": 2.65}, "fit": "1 cell of Cu₂MgSiS₄(110) on 2 of ScAlN₂(100), with [001] along [010], in 58.4 Å² and 160 atoms; the film is strained by +0.1% and −3.9% in the plane and +1.8% along its normal", "values": {"valence_offset_eV": 2.13, "conduction_offset_eV": 1.02, "work_of_separation_J_per_m2": 1.43, "shortest_distance_across_A": 1.74, "interface_dipole_eV": 1.04, "alignment": "staggered (type II), with the lower conduction edge in ScAlN₂ and the higher valence edge in Cu₂MgSiS₄"}, "standard_errors": {"work_of_separation_J_per_m2": 0.02, "valence_offset_eV": 1.1, "conduction_offset_eV": 1.1, "interface_dipole_eV": 0.35, "shortest_distance_across_A": 0.08}, "definitions": {"valence_offset_eV": "The film's valence edge less the substrate's.", "conduction_offset_eV": "The film's conduction edge less the substrate's.", "work_of_separation_J_per_m2": "The energy to part the interface into two relaxed slabs, with the film still strained.", "shortest_distance_across_A": "The shortest distance between an atom of the substrate and one of the film.", "interface_dipole_eV": "How far joining raises the film's levels against the substrate's, from where a common vacuum level puts them.", "standard_errors": "Rough allowances for tied endings, a field in a slab, charge in r²SCAN's bands or a semimetal's gap on the k-mesh. They aren't statistical, and leave out the method's own error."}, "search": ["the learned potential PET-MAD, with D3's dispersion, relaxed 32 placings of 2 pairs of endings, and has a work of separation of 1.54 J/m² for this one", "ScAlN₂ ends, before relaxing and in one cell of its face, in Al₂N₂, Sc₂N₂ at 1.7 Å", "Cu₂MgSiS₄ ends, before relaxing and in one cell of its face, in MgS, CuS at 0.4 Å, CuS at 1.2 Å, SiS at 1.7 Å", "ScAlN₂'s indices are on its ordered cell's axes, and its (100) is the (11-20) face of its parent wurtzite"], "other_endings": ["in the same DFT with ScAlN₂ ending in Sc₂N₂, Al₂N₂ at 1.7 Å, which ranks 0.04 J/m² behind: valence offset −0.08 eV, conduction offset −1.19 eV, dipole +1.74 eV and work of separation 1.38 J/m², with a bare ionisation energy of 3.93 eV for ScAlN₂ and Cu–N nearest across (its joined cell's furthest atom, of Cu, moved 0.90 Å)", "another pair of endings ties with the first, in this ranking or in the potential's alone, so its values could have come first"], "bonding": "shortest distance across 1.74 Å (Si–N, the film's atom first); contacts within 1.17 times their covalent radii and 0.7 Å of both atoms' shortest: Si–N 1.7 per nm² at 1.74 Å, Cu–N 3.4 per nm² at 1.92–1.94 Å, Mg–N 1.7 per nm² at 2.06 Å, S–Al 6.9 per nm² at 2.33–2.59 Å", "structure": {"cell_A": [[0.0, 5.916, 0.0], [-9.868, 0.0, 0.0], [0.0, 0.0, 51.84]], "symbols": "Sc Sc N N Al Al N N Sc Sc N N Al Al N N Sc Sc N N Al Al N N Sc Sc N N Al Al N N Sc Sc N N Al Al N N Sc Sc N N Al Al N N Sc Sc N N Al Al N N Sc Sc N N Al Al N N Sc Sc N N Al Al N N Sc Sc N N Al Al N N Sc Sc N N Al Al N N Sc Sc N N Al Al N N Mg S Cu S Cu S Si S S Si S Cu S Cu S Mg Mg S Cu S Cu S Si S S Si S Cu S Cu S Mg Mg S Cu S Cu S Si S S Si S Cu S Cu S Mg Mg S Cu S Cu S Si S S Si S Cu S Cu S Mg", "substrate_atoms": 96, "positions_from_the_learned_potential_A": [[-0.03, 4.91, 6.64], [-2.5, 1.01, 6.63], [-2.86, 4.94, 6.77], [-0.39, 0.98, 6.77], [-2.41, 3.93, 8.31], [-4.88, 1.99, 8.31], [-0.51, 3.79, 8.27], [-2.98, 2.12, 8.27], [-0.01, 4.88, 9.98], [-2.48, 1.04, 9.97], [-2.78, 4.83, 10.0], [-0.31, 1.09, 10.0], [-2.38, 3.9, 11.64], [-4.84, 2.01, 11.64], [-0.5, 3.78, 11.64], [-2.96, 2.13, 11.64], [-0.0, 4.88, 13.3], [-2.47, 1.04, 13.3], [-2.77, 4.83, 13.3], [-0.31, 1.09, 13.3], [-2.38, 3.9, 14.96], [-4.84, 2.01, 14.96], [-0.5, 3.78, 14.96], [-2.96, 2.13, 14.96], [-0.0, 4.88, 16.62], [-2.47, 1.04, 16.62], [-2.77, 4.83, 16.62], [-0.31, 1.09, 16.62], [-2.38, 3.9, 18.28], [-4.84, 2.01, 18.28], [-0.5, 3.78, 18.28], [-2.96, 2.13, 18.28], [-0.0, 4.88, 19.94], [-2.47, 1.04, 19.94], [-2.77, 4.83, 19.94], [-0.31, 1.09, 19.94], [-2.37, 3.89, 21.56], [-4.85, 2.02, 21.56], [-0.49, 3.8, 21.63], [-2.97, 2.12, 21.62], [-9.86, 4.91, 23.28], [-2.43, 1.01, 23.26], [-2.81, 4.83, 23.19], [-0.28, 1.11, 23.27], [-2.38, 3.82, 24.72], [-4.85, 2.05, 24.7], [-0.54, 3.84, 24.92], [-3.04, 2.1, 24.88], [-4.97, 4.91, 6.64], [-7.43, 1.01, 6.63], [-7.79, 4.94, 6.77], [-5.33, 0.98, 6.77], [-7.35, 3.93, 8.31], [-9.82, 1.99, 8.31], [-5.45, 3.79, 8.27], [-7.92, 2.12, 8.27], [-4.94, 4.88, 9.98], [-7.41, 1.04, 9.97], [-7.71, 4.83, 10.0], [-5.25, 1.09, 10.0], [-7.31, 3.9, 11.64], [-9.78, 2.01, 11.64], [-5.43, 3.78, 11.64], [-7.9, 2.13, 11.64], [-4.94, 4.88, 13.3], [-7.4, 1.04, 13.3], [-7.71, 4.83, 13.3], [-5.24, 1.09, 13.3], [-7.31, 3.9, 14.96], [-9.78, 2.01, 14.96], [-5.43, 3.78, 14.96], [-7.9, 2.13, 14.96], [-4.94, 4.88, 16.62], [-7.4, 1.04, 16.62], [-7.71, 4.83, 16.62], [-5.24, 1.09, 16.62], [-7.31, 3.9, 18.28], [-9.78, 2.01, 18.28], [-5.43, 3.78, 18.28], [-7.9, 2.13, 18.28], [-4.94, 4.88, 19.94], [-7.4, 1.04, 19.94], [-7.71, 4.83, 19.94], [-5.24, 1.09, 19.94], [-7.32, 3.89, 21.59], [-9.77, 2.03, 21.58], [-5.44, 3.8, 21.63], [-7.9, 2.12, 21.63], [-4.94, 4.92, 23.24], [-7.45, 1.02, 23.31], [-7.72, 4.82, 23.28], [-5.31, 1.08, 23.2], [-7.35, 3.86, 24.85], [-9.73, 2.12, 24.82], [-5.46, 3.78, 24.91], [-7.9, 2.12, 25.0], [-4.4, 3.66, 44.44], [-3.88, 1.47, 45.21], [-5.78, 0.86, 44.22], [-6.53, 4.7, 44.66], [-0.58, 3.57, 43.37], [-0.61, 1.55, 44.15], [-2.55, 0.95, 43.62], [-2.5, 4.74, 43.49], [-7.12, 1.9, 42.79], [-7.06, 4.02, 42.73], [-8.98, 4.79, 42.3], [-9.26, 1.17, 42.29], [-3.24, 1.67, 41.68], [-3.53, 3.92, 41.61], [-5.66, 4.6, 41.19], [-5.56, 1.12, 41.08], [-9.87, 4.03, 40.17], [-9.75, 1.63, 40.12], [-2.03, 1.0, 39.82], [-2.3, 4.66, 39.76], [-6.37, 3.95, 39.14], [-6.46, 1.7, 38.87], [-8.44, 1.0, 38.55], [-8.38, 4.8, 38.47], [-2.97, 1.85, 37.93], [-2.92, 3.96, 37.85], [-4.91, 4.65, 37.51], [-4.97, 0.98, 37.28], [-9.06, 1.7, 36.63], [-9.3, 3.94, 36.57], [-1.6, 4.59, 36.28], [-1.52, 1.1, 36.16], [-5.7, 4.04, 35.28], [-5.6, 1.61, 35.18], [-7.75, 1.0, 34.87], [-8.02, 4.66, 34.81], [-2.23, 3.95, 34.19], [-2.32, 1.7, 33.92], [-4.3, 1.0, 33.6], [-4.24, 4.8, 33.52], [-8.7, 1.85, 32.98], [-8.65, 3.96, 32.9], [-0.77, 4.65, 32.56], [-0.82, 0.98, 32.33], [-4.92, 1.7, 31.68], [-5.16, 3.94, 31.62], [-7.34, 4.54, 31.31], [-7.2, 1.03, 31.27], [-1.99, 4.1, 30.41], [-1.53, 1.67, 30.28], [-3.47, 0.6, 30.26], [-4.21, 4.56, 29.68], [-7.99, 3.92, 29.15], [-7.93, 1.67, 29.05], [-0.03, 0.97, 28.91], [-0.19, 4.77, 28.86], [-5.15, 2.02, 27.37], [-5.16, 4.02, 26.59], [-7.08, 4.86, 27.07], [-7.0, 1.12, 26.38], [-0.64, 1.68, 27.01], [-0.43, 4.16, 26.8], [-3.18, 4.82, 26.68], [-2.94, 1.33, 26.76]], "relaxed_positions_A": [[-0.03, 4.91, 6.64], [-2.5, 1.01, 6.63], [-2.86, 4.94, 6.77], [-0.39, 0.98, 6.77], [-2.41, 3.93, 8.31], [-4.88, 1.99, 8.31], [-0.51, 3.79, 8.27], [-2.98, 2.12, 8.27], [-0.01, 4.88, 9.98], [-2.48, 1.04, 9.97], [-2.78, 4.83, 10.0], [-0.31, 1.09, 10.0], [-2.38, 3.9, 11.64], [-4.84, 2.01, 11.64], [-0.5, 3.78, 11.64], [-2.96, 2.13, 11.64], [-0.0, 4.88, 13.3], [-2.47, 1.04, 13.3], [-2.77, 4.83, 13.3], [-0.31, 1.09, 13.3], [-2.38, 3.9, 14.96], [-4.84, 2.01, 14.96], [-0.5, 3.78, 14.96], [-2.96, 2.13, 14.96], [-0.0, 4.88, 16.62], [-2.47, 1.04, 16.62], [-2.77, 4.83, 16.62], [-0.31, 1.09, 16.62], [-2.38, 3.9, 18.28], [-4.84, 2.01, 18.28], [-0.5, 3.78, 18.28], [-2.96, 2.13, 18.28], [-0.0, 4.88, 19.94], [-2.47, 1.04, 19.94], [-2.77, 4.83, 19.94], [-0.31, 1.09, 19.94], [-2.37, 3.89, 21.57], [-4.84, 2.02, 21.57], [-0.48, 3.8, 21.61], [-2.96, 2.12, 21.61], [-9.87, 4.91, 23.28], [-2.44, 1.02, 23.28], [-2.8, 4.84, 23.18], [-0.29, 1.11, 23.27], [-2.38, 3.84, 24.73], [-4.84, 2.05, 24.73], [-0.54, 3.84, 24.89], [-3.02, 2.11, 24.88], [-4.97, 4.91, 6.64], [-7.43, 1.01, 6.63], [-7.79, 4.94, 6.77], [-5.33, 0.98, 6.77], [-7.35, 3.93, 8.31], [-9.82, 1.99, 8.31], [-5.45, 3.79, 8.27], [-7.92, 2.12, 8.27], [-4.94, 4.88, 9.98], [-7.41, 1.04, 9.97], [-7.71, 4.83, 10.0], [-5.25, 1.09, 10.0], [-7.31, 3.9, 11.64], [-9.78, 2.01, 11.64], [-5.43, 3.78, 11.64], [-7.9, 2.13, 11.64], [-4.94, 4.88, 13.3], [-7.4, 1.04, 13.3], [-7.71, 4.83, 13.3], [-5.24, 1.09, 13.3], [-7.31, 3.9, 14.96], [-9.78, 2.01, 14.96], [-5.43, 3.78, 14.96], [-7.9, 2.13, 14.96], [-4.94, 4.88, 16.62], [-7.4, 1.04, 16.62], [-7.71, 4.83, 16.62], [-5.24, 1.09, 16.62], [-7.31, 3.9, 18.28], [-9.78, 2.01, 18.28], [-5.43, 3.78, 18.28], [-7.9, 2.13, 18.28], [-4.94, 4.88, 19.94], [-7.4, 1.04, 19.94], [-7.71, 4.83, 19.94], [-5.24, 1.09, 19.94], [-7.32, 3.89, 21.6], [-9.77, 2.03, 21.59], [-5.43, 3.8, 21.62], [-7.89, 2.12, 21.62], [-4.94, 4.92, 23.25], [-7.45, 1.03, 23.32], [-7.72, 4.82, 23.26], [-5.29, 1.08, 23.21], [-7.34, 3.88, 24.85], [-9.73, 2.12, 24.83], [-5.46, 3.78, 24.88], [-7.91, 2.15, 24.96], [-4.38, 3.67, 44.51], [-3.86, 1.47, 45.28], [-5.76, 0.87, 44.29], [-6.51, 4.71, 44.73], [-0.56, 3.58, 43.44], [-0.59, 1.55, 44.22], [-2.52, 0.96, 43.69], [-2.47, 4.74, 43.56], [-7.1, 1.9, 42.86], [-7.04, 4.03, 42.8], [-8.96, 4.8, 42.37], [-9.24, 1.17, 42.36], [-3.21, 1.67, 41.75], [-3.51, 3.92, 41.68], [-5.64, 4.6, 41.26], [-5.54, 1.13, 41.15], [-9.84, 4.03, 40.24], [-9.73, 1.63, 40.19], [-2.0, 1.0, 39.89], [-2.28, 4.67, 39.83], [-6.35, 3.95, 39.21], [-6.44, 1.71, 38.94], [-8.42, 1.0, 38.62], [-8.36, 4.8, 38.54], [-2.95, 1.85, 38.0], [-2.9, 3.97, 37.92], [-4.89, 4.66, 37.58], [-4.94, 0.99, 37.35], [-9.04, 1.7, 36.7], [-9.28, 3.94, 36.64], [-1.58, 4.59, 36.35], [-1.5, 1.1, 36.23], [-5.68, 4.04, 35.35], [-5.58, 1.61, 35.25], [-7.73, 1.0, 34.94], [-8.0, 4.67, 34.88], [-2.21, 3.95, 34.26], [-2.29, 1.71, 33.99], [-4.28, 1.0, 33.66], [-4.22, 4.8, 33.59], [-8.68, 1.85, 33.05], [-8.63, 3.97, 32.97], [-0.74, 4.66, 32.63], [-0.8, 0.99, 32.4], [-4.9, 1.7, 31.75], [-5.14, 3.94, 31.69], [-7.3, 4.56, 31.41], [-7.18, 1.06, 31.33], [-1.97, 4.09, 30.49], [-1.5, 1.65, 30.31], [-3.46, 0.61, 30.31], [-4.18, 4.56, 29.72], [-8.19, 3.79, 29.51], [-7.91, 1.63, 29.08], [-0.02, 0.96, 28.93], [-0.21, 4.76, 28.85], [-5.18, 2.03, 27.3], [-5.18, 4.06, 26.58], [-7.12, 4.87, 27.02], [-7.05, 1.08, 26.34], [-0.64, 1.69, 27.03], [-0.39, 4.18, 26.77], [-3.2, 4.87, 26.66], [-2.95, 1.38, 26.8]], "largest_force_eV_per_A": 0.069}, "notes_on_the_results": {"warnings": ["The slab of ScAlN₂ carries a field, by which its levels are put 0.29 eV lower at the interface than in its middle. The values are less sure for that.", "The joined cell has rearranged, moving an atom of Si in Cu₂MgSiS₄ by 1.6 Å, and another search could end elsewhere."]}, "run_times": ["structure search with the learned potential PET-MAD and D3 (160 atoms): 276 s on 16 vCPUs (Intel Xeon).", "r²SCAN+rVV10 potentials and edges of a bulk crystal in our DFT code, 2 runs (8 to 16 atoms): 4 to 19 s each on 16 vCPUs (AMD EPYC, Intel Xeon).", "HSE06 band edges of a bulk crystal in our DFT code, 2 runs (8 to 16 atoms): 5 to 22 s each on 16 vCPUs (AMD EPYC, Intel Xeon).", "r²SCAN+rVV10 relaxation of a slab in our DFT code (160 atoms): 1,050 s on 16 vCPUs (Intel Xeon).", "r²SCAN+rVV10 single point of a slab in our DFT code, 5 runs (64 to 160 atoms): 31 to 183 s each on 16 vCPUs (AMD EPYC, Intel Xeon).", "r²SCAN+rVV10 relaxation of a slab in our DFT code, 4 runs (64 to 160 atoms): 58 to 387 s each on 16 vCPUs (AMD EPYC, Intel Xeon)."]}